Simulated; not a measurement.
{"title": "Ordered monolayers of R–COOH (R = butyl) on bare monoclinic ZrO₂(-111)", "method": "Plane-wave PAW DFT in VASP 6.6.1, at 0 K with no vibrations. rev-vdW-DF2 relaxed the structures, and r²SCAN+rVV10, optB88-vdW and BEEF-vdW are single points on those. The three vdW-DFs use VASP's recommended PAW datasets at 500 eV, and r²SCAN+rVV10 harder ones at 600 eV. The single points have real-space projectors, a dipole correction and on a metal a finer mesh of k-points than the relaxations. Smearing is Gaussian, of 0.15 eV on a metal and otherwise 0.03, and energies are extrapolated to none. At each density, rigid molecules with extended chains were packed from random starts, the learned potential PET-MAD-S with D3 relaxed and varied the best of those, and DFT relaxed the lowest few. The free molecule is the lowest of up to four conformers, with its chain extended. A second search on the potential began from the lowest arrangements of the heads and their protons that it had found with ethyl tails. Where a layer seemed to lie too high it had a further start, which was built from a like layer with another tail or on a like face, or came from a longer search on the potential.", "known_errors": "This kind of calculation missed our marks against measured monolayers, each of which was compared at its measured density, or else at the one with the lowest energy per molecule. For 33 layers the change of work function was off by 0.5 to 0.6 eV (69 to 87%, by the functional), mostly too negative, which is about as poor as guessing one value. Only 8 of those were measured from a clean face, and there rev-vdW-DF2 was off by 0.4 eV (56%). The tilts of 22 were off by 23° (109%), mostly too large. The thicknesses of 13 were off by 18%, and the densities of 18 by 19%, both mostly too small. The energies are unchecked. A second, harder search of 55 random layers found a packing over 0.1 eV lower for 3 of them, by up to 0.3 eV (16%). It moved their changes of work function, which depend strongly on the packing, by about 0.14 eV (12%) on average, and by up to 1.6 eV. Finer k-points moved 16 layers' energies by at most 0.02 eV (0.3% on average). The layer is a perfect crystal with at most three molecules in its cell, on a flat face. So small a cell can space the heads unevenly, which overstates a layer's crowding. A real layer has disordered chains, domains and pinholes, and may rebuild the face, as thiolates do on Cu, Ag and Au by binding adatoms. The search started from the stated form of the head, with acidic protons free to move, so another form may be lower. No barrier to forming the layer, or to its falling apart, was calculated. The energies leave out the entropy that a gas loses on binding, and any solvent, so they don't by themselves say which density forms. ", "face": {"name": "bare monoclinic ZrO₂(-111)", "made": "The slab was cut from the bulk crystal, with 3 trilayers, of which the lowest is held. Its back is bare and relaxed. It keeps the lattice constants of r²SCAN+rVV10, and was relaxed again in each layer's own cell."}, "molecule": {"formula": "C₅H₁₀O₂", "smiles": "OC(=O)CCCC", "R": "butyl"}, "equation": "R–COOH → RCOO* + H*", "notation": "* marks what is on the face, and a negative energy is downhill from the clean face and the gas. The H* is on one of the face's anions. A tilt is from the face's normal, and the thickness runs from the clean face's highest atom to each molecule's highest, both other than H, and is averaged over the cell's molecules. The change of work function is that of the vacuum level over the face, against that under the slab. It leaves out band bending.", "layers": [{"molecules_per_nm²": 4.51, "area_per_molecule_Å²": 22.2, "molecules_in_the_cell": 2, "k_points": "3×3", "energy_of_the_equation_per_molecule_eV": {"rev-vdW-DF2": -2.15, "r²SCAN+rVV10": -2.35, "optB88-vdW": -2.4, "BEEF-vdW": -1.7}, "energy_per_area_in_rev-vdW-DF2_eV_per_nm²": -9.7, "change_of_work_function_eV": {"rev-vdW-DF2": -1.4, "r²SCAN+rVV10": -1.38, "optB88-vdW": -1.39, "BEEF-vdW": -1.28}, "tilt_of_each_tail_degrees": [52, 51], "thickness_Å": 5.5, "gauche_bonds_within_the_cell's_tails": 0, "each_molecule's_bonds_to_the_face_Å": ["O–Zr 2.17, O–Zr 2.22", "O–Zr 2.26"], "packings_relaxed_with_the_potential": 447, "DFT's_other_packings_above_it_eV_per_molecule": [0.07, 0.07, 0.13, 0.2]}, {"molecules_per_nm²": 2.25, "area_per_molecule_Å²": 44.3, "molecules_in_the_cell": 1, "k_points": "3×3", "energy_of_the_equation_per_molecule_eV": {"rev-vdW-DF2": -2.69, "r²SCAN+rVV10": -2.97, "optB88-vdW": -2.94, "BEEF-vdW": -2.23}, "energy_per_area_in_rev-vdW-DF2_eV_per_nm²": -6.1, "change_of_work_function_eV": {"rev-vdW-DF2": -1.39, "r²SCAN+rVV10": -1.39, "optB88-vdW": -1.38, "BEEF-vdW": -1.3}, "tilt_of_each_tail_degrees": [95], "thickness_Å": 3.2, "gauche_bonds_within_the_cell's_tails": 0, "each_molecule's_bonds_to_the_face_Å": ["O–Zr 2.20, O–Zr 2.27"], "packings_relaxed_with_the_potential": 206, "DFT's_other_packings_above_it_eV_per_molecule": [0.04, 0.06]}], "between_the_densities": {"molecules_per_nm²_with_the_lowest_energy_per_molecule": {"rev-vdW-DF2": 2.25, "r²SCAN+rVV10": 2.25, "optB88-vdW": 2.25, "BEEF-vdW": 2.25}, "one_density_is_within_0.05_eV_of_the_lowest_in_every_method": true, "energy_of_each_added_molecule_eV": {"from 2.25 to 4.51 per nm²": {"rev-vdW-DF2": -1.6, "r²SCAN+rVV10": -1.7, "optB88-vdW": -1.9, "BEEF-vdW": -1.2}}, "note": "An added molecule's energy is a small difference between two layers, which magnifies their errors several times."}, "structure_of_one_layer": {"molecules_per_nm²": 4.51, "cell_Å": [[6.32, 3.705, 0.0], [-5.65, 3.705, 0.0], [0.0, 0.0, 36.0]], "atoms_Å": ["O -3.97 3.23 1.00 held", "O 5.03 4.15 1.45 held", "O -1.21 4.24 1.54 held", "Zr -2.44 2.35 1.90 held", "O 2.58 4.36 1.93 held", "Zr 3.83 2.60 2.15 held", "Zr 0.66 3.83 2.43 held", "O 1.80 2.03 2.14 held", "Zr 0.59 0.35 2.43 held", "O 0.23 5.85 2.95 held", "O -0.56 2.26 3.15 held", "O -3.38 3.10 3.50 held", "O 3.77 2.97 4.14", "O 1.05 3.92 4.52", "O 0.24 0.31 4.75", "Zr -0.11 5.78 5.08", "O -1.40 4.17 5.21", "Zr -0.27 2.31 5.32", "Zr -3.36 3.57 5.51", "O -2.22 1.73 5.61", "Zr 2.82 3.85 5.78", "O 1.80 1.88 6.05", "O 1.67 5.69 6.31", "O 4.51 2.90 6.67", "O -0.23 2.77 7.38", "O -3.00 3.69 7.72", "O 2.46 3.74 7.92", "Zr 1.48 1.77 8.19", "O 0.19 0.19 8.31", "Zr 2.00 5.76 8.49", "Zr 4.55 3.37 8.71", "O 0.04 5.17 8.77", "Zr -1.25 3.56 9.03", "O -2.29 1.65 9.16", "O -2.44 5.45 9.51", "O 0.50 2.57 9.87", "O -0.35 7.00 10.81", "C 0.75 6.58 11.28", "O 1.79 6.30 10.58", "C 0.87 6.38 12.77", "C 1.65 5.11 13.11", "C 1.75 4.85 14.61", "C 2.54 3.59 14.93", "H 1.38 7.27 13.18", "H -0.15 6.37 13.19", "H 1.17 4.24 12.61", "H 2.66 5.18 12.67", "H 0.73 4.78 15.04", "H 2.21 5.72 15.11", "H 3.57 3.67 14.55", "H 2.09 2.71 14.43", "H 2.59 3.39 16.01", "O -2.87 5.15 11.91", "C -2.08 4.18 12.17", "O -1.42 3.55 11.28", "C -1.90 3.79 13.63", "C -1.09 2.53 13.93", "C -1.00 2.30 15.44", "C -0.20 1.05 15.83", "H -1.45 4.67 14.12", "H -2.91 3.72 14.07", "H -1.55 1.66 13.43", "H -0.08 2.63 13.50", "H -2.02 2.22 15.86", "H -0.55 3.18 15.92", "H 0.83 1.10 15.44", "H -0.66 0.14 15.43", "H -0.14 0.94 16.92", "H 0.48 2.35 10.81", "H -2.66 5.42 10.58"]}, "run_times": ["rev-vdW-DF2 relaxation of a molecule in VASP, with the learned potential PET-MAD-S choosing the steps, 2 runs (17 atoms): 191 to 204 s each on 32 vCPUs (AMD EPYC).", "single points of a molecule in VASP, in rev-vdW-DF2, optB88-vdW, BEEF-vdW (17 atoms): 233 s on 32 vCPUs (AMD EPYC).", "single points of a molecule in VASP, in r²SCAN+rVV10 (17 atoms): 247 s on 32 vCPUs (Intel Xeon).", "search over packings with the learned potential PET-MAD-S and D3, 6 runs (58 to 70 atoms): 564 to 657 s each on 32 vCPUs (AMD EPYC, Intel Xeon).", "rev-vdW-DF2 relaxation in VASP, with the learned potential PET-MAD-S choosing the steps, 8 runs (53 to 70 atoms): 322 to 1,546 s each on 32 vCPUs (AMD EPYC, Intel Xeon).", "rev-vdW-DF2 relaxation in VASP, with the learned potential PET-MAD-S choosing the steps, 3 runs (36 atoms): 635 to 950 s each on 16 vCPUs (AMD EPYC, Intel Xeon).", "single points in VASP, in rev-vdW-DF2, optB88-vdW, BEEF-vdW, 2 runs (53 to 70 atoms): 432 to 576 s each on 32 vCPUs (AMD EPYC, Intel Xeon).", "single points in VASP, in r²SCAN+rVV10, 3 runs (36 to 70 atoms): 521 to 593 s each on 32 vCPUs (AMD EPYC, Intel Xeon).", "single points in VASP, in rev-vdW-DF2, with spin, 2 runs (53 to 70 atoms): 333 to 355 s each on 32 vCPUs (AMD EPYC, Intel Xeon).", "single points in VASP, in rev-vdW-DF2, optB88-vdW, BEEF-vdW (36 atoms): 695 s on 16 vCPUs (Intel Xeon).", "search over packings with the learned potential PET-MAD-S and D3, 6 runs (47 to 53 atoms): 207 to 388 s each on 16 vCPUs (AMD EPYC, Intel Xeon)."]}